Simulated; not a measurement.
{"material": "P6₃/mmc Al₅C₃N(0001) on Cm ScAl₃N₄(010) [wurtzite (11-20)]", "family": "junctions of semiconductors and insulators", "design": {"substrate": "ScAl3N4", "film": "Al5C3N", "fit": 1}, "method": "One abrupt interface between two stoichiometric slabs in vacuum, at 0 K, with the film strained to the substrate. Indices are on the axes of each space group's standard setting. Each crystal was relaxed beforehand in r²SCAN+rVV10 in VASP. The learned potential PET-MAD ranked its faces and endings, and with D3 chose the arrangement, and but for magnetic metals and some other magnets set the film's thinning and inner displacements and each slab's far face, which DFT holds as they are. r²SCAN+rVV10 in our DFT code (PAW, 480 eV, dipole correction) relaxed up to 6 Å on each side of the interface, and the same atoms of each slab alone, for up to three pairs of endings. The values are those of the pair with the highest work of separation less the cost of its two cuts, which is the potential's less what the bare slabs gain in DFT. Band edges are those of the unstrained bulk crystals in HSE06, plus any spin–orbit shift from r²SCAN in VASP, lined up by the atoms' potentials in each slab's middle, and followed to the interface along any field there.", "check_against_measurements": {"summary": "The valence offsets were compared with published measurements on 103 pairs, whatever face was measured, and the conduction offsets on 40, many of them derived from measured gaps. They were 0.91 and 0.93 eV off (root mean square). Half of the valence offsets were within 0.38 eV, but 19 missed by over 1 eV, and the worst by 3.9 eV. Sorted afterwards, those with a face that is said to be made neutral by a partly filled plane, or with a warning of a field, did no better than predicting no change, and those with a gap of over 6 eV were about 1.2 eV off. The work and the dipole are unchecked. About a fifth of the library was added after this comparison: most of its magnets, ordered alloys and semimetals, every crystal of over 24 atoms, and those with Pr, Nd or a noble gas.", "properties": {"valence offset": {"bar": "missed, with a mean error in a change of 0.92 eV, against a bar of 0.35 and 1.76 for predicting no change", "least_change_taken_as_resolved": "0.95 eV"}, "conduction offset": {"bar": "missed, with a mean error in a change of 0.70 eV, against a bar of 0.35 and 1.42 for predicting no change", "least_change_taken_as_resolved": "0.95 eV"}}}, "known_limit": "Our DFT code often warns that a k-mesh, which is shifted off Γ, lacks the crystal's symmetry. For 107 bulk crystals with that warning, the HSE06 gaps were within 0.1 eV of VASP's. Its effect on the slabs is untested.", "warnings": ["ScAl₃N₄ is a small ordered cell, which stands for a crystal whose mixed atoms are usually disordered. Its gap and band edges may differ from a random one's by a few tenths of an eV.", "Nothing tests how far the two crystals would react in time, or whether this interface could be grown. Other faces, endings or oxygen contents can give very different values."], "substrate": {"formula": "ScAl3N4", "space_group": "Cm", "lattice_lengths_A": [11.554, 3.202, 5.592], "face": "(010)", "cells_in_the_ending": 1, "outer_planes_before_relaxing": "ScAl₃N₄, ScAl₃N₄ at 1.6 Å", "on_the_relaxed_bare_face": "each element's outermost atom lies at a depth of 0.0 Å for Sc, 0.1 Å for N and 0.4 Å for Al", "hse06_gap_eV": 5.04, "r2scan_rvv10_gap_without_spin_orbit_coupling_eV": 4.23, "spin_orbit_coupling_included": false, "bare_ionisation_energy_eV": 6.02, "bare_electron_affinity_eV": 0.98}, "film": {"formula": "Al5C3N", "space_group": "P6_3/mmc", "lattice_lengths_A": [3.322, 3.322, 20.757], "face": "(0001)", "cells_in_the_ending": 1, "outer_planes_before_relaxing": "AlC, Al at 2.2 Å", "on_the_relaxed_bare_face": "each element's outermost atom lies at a depth of 0.0 Å for Al, 0.2 Å for C and 8.4 Å for N", "note": "The lattice lengths are the unstrained crystal's, and the bare levels the strained film's.", "hse06_gap_eV": 2.3, "r2scan_rvv10_gap_without_spin_orbit_coupling_eV": 1.8, "spin_orbit_coupling_included": false, "bare_ionisation_energy_eV": 4.76, "bare_electron_affinity_eV": 2.46}, "fit": "6 cells of Al₅C₃N(0001) on 1 of ScAl₃N₄(010), with [1-100] along [001], in 56.5 Å² and 204 atoms; the film is strained by +1.5% and −2.8% in the plane and +0.4% along its normal", "values": {"valence_offset_eV": 1.14, "conduction_offset_eV": -1.6, "work_of_separation_J_per_m2": 1.51, "shortest_distance_across_A": 1.9, "interface_dipole_eV": -0.12, "alignment": "straddling (type I), with the lower conduction edge in Al₅C₃N and the higher valence edge in Al₅C₃N"}, "standard_errors": {}, "definitions": {"valence_offset_eV": "The film's valence edge less the substrate's.", "conduction_offset_eV": "The film's conduction edge less the substrate's.", "work_of_separation_J_per_m2": "The energy to part the interface into two relaxed slabs, with the film still strained.", "shortest_distance_across_A": "The shortest distance between an atom of the substrate and one of the film.", "interface_dipole_eV": "How far joining raises the film's levels against the substrate's, from where a common vacuum level puts them."}, "search": ["the learned potential PET-MAD, with D3's dispersion, relaxed 32 placings of 2 pairs of endings, and has a work of separation of 1.54 J/m² for this one", "ScAl₃N₄ ends, before relaxing and in one cell of its face, in ScAl₃N₄, ScAl₃N₄ at 1.6 Å", "Al₅C₃N ends, before relaxing and in one cell of its face, in AlC, Al at 2.2 Å", "ScAl₃N₄'s indices are on its ordered cell's axes, and its (010) is the (11-20) face of its parent wurtzite"], "other_endings": ["in the same DFT with Al₅C₃N ending in AlN, AlC at 2.1 Å, which ranks 0.24 J/m² behind: valence offset +1.61 eV, conduction offset −1.13 eV, dipole +0.77 eV and work of separation 1.28 J/m², with a bare ionisation energy of 5.19 eV for Al₅C₃N and Al–N nearest across (its joined cell's furthest atom, of N, moved 0.62 Å)"], "bonding": "shortest distance across 1.90 Å (Al–N, the film's atom first); contacts within 1.17 times their covalent radii and 0.7 Å of both atoms' shortest: Al–N 7.1 per nm² at 1.90–2.00 Å, C–Al 1.8 per nm² at 2.21 Å, Al–Al 3.5 per nm² at 2.56–2.57 Å, Al–Sc 1.8 per nm² at 2.62 Å, C–Sc 3.5 per nm² at 2.71–2.79 Å", "structure": {"cell_A": [[5.592, 0.0, 0.0], [0.0, 10.111, 0.0], [0.0, 0.0, 51.84]], "symbols": "Sc Al Al Al N N N N Sc Al Al Al N N N N Sc Al Al Al N N N N Sc Al Al Al N N N N Sc Al Al Al N N N N Sc Al Al Al N N N N Sc Al Al Al N N N N Sc Al Al Al N N N N Sc Al Al Al N N N N Sc Al Al Al N N N N Sc Al Al Al N N N N Sc Al Al Al N N N N Al N Al C Al C Al C Al Al N Al C Al C Al C Al Al N Al C Al C Al C Al Al N Al C Al C Al C Al Al N Al C Al C Al C Al Al N Al C Al C Al C Al Al N Al C Al C Al C Al Al N Al C Al C Al C Al Al N Al C Al C Al C Al Al N Al C Al C Al C Al Al N Al C Al C Al C Al Al N Al C Al C Al C Al", "substrate_atoms": 96, "positions_from_the_learned_potential_A": [[2.72, 4.99, 6.59], [4.48, 2.71, 7.17], [3.01, 0.13, 7.04], [4.41, 7.66, 7.08], [4.64, 4.47, 6.88], [2.86, 1.93, 6.96], [4.55, 9.41, 6.67], [2.78, 6.93, 6.95], [0.03, 10.06, 8.27], [1.87, 7.6, 8.41], [5.57, 5.1, 8.37], [1.83, 2.55, 8.41], [2.0, 9.51, 8.41], [0.0, 7.06, 8.42], [1.73, 4.41, 8.29], [0.01, 2.03, 8.46], [2.77, 5.04, 9.95], [4.69, 2.62, 10.06], [2.84, 0.04, 10.01], [4.64, 7.6, 10.04], [4.78, 4.52, 10.01], [2.82, 2.01, 10.02], [4.58, 9.48, 9.95], [2.78, 7.12, 10.03], [0.0, 10.11, 11.6], [1.91, 7.68, 11.6], [0.04, 5.11, 11.6], [1.86, 2.54, 11.6], [2.0, 9.58, 11.6], [0.04, 7.07, 11.6], [1.76, 4.41, 11.6], [0.0, 2.08, 11.6], [2.8, 5.05, 13.2], [4.7, 2.63, 13.2], [2.83, 0.05, 13.2], [4.66, 7.6, 13.2], [4.79, 4.53, 13.2], [2.84, 2.01, 13.2], [4.55, 9.47, 13.2], [2.8, 7.13, 13.2], [0.0, 10.11, 14.8], [1.91, 7.68, 14.8], [0.04, 5.11, 14.8], [1.86, 2.54, 14.8], [2.0, 9.58, 14.8], [0.04, 7.07, 14.8], [1.76, 4.41, 14.8], [0.0, 2.08, 14.8], [2.8, 5.05, 16.4], [4.7, 2.63, 16.4], [2.83, 0.05, 16.4], [4.66, 7.6, 16.4], [4.79, 4.53, 16.4], [2.84, 2.01, 16.4], [4.55, 9.47, 16.4], [2.8, 7.13, 16.4], [0.0, 10.11, 18.0], [1.91, 7.68, 18.0], [0.04, 5.11, 18.0], [1.86, 2.54, 18.0], [2.0, 9.58, 18.0], [0.04, 7.07, 18.0], [1.76, 4.41, 18.0], [0.0, 2.08, 18.0], [2.8, 5.05, 19.58], [4.7, 2.61, 19.6], [2.84, 0.05, 19.61], [4.66, 7.62, 19.58], [4.79, 4.52, 19.59], [2.84, 2.0, 19.61], [4.58, 9.48, 19.64], [2.8, 7.14, 19.58], [0.0, 10.08, 21.29], [1.89, 7.71, 21.13], [0.05, 5.1, 21.16], [1.85, 2.51, 21.19], [2.02, 9.61, 21.23], [0.03, 7.09, 21.17], [1.75, 4.37, 21.16], [5.59, 2.03, 21.18], [2.85, 5.07, 22.68], [4.7, 2.56, 22.77], [2.83, 10.09, 22.91], [4.61, 7.67, 22.77], [4.78, 4.44, 22.7], [2.83, 2.0, 22.88], [4.61, 9.54, 23.03], [2.81, 7.11, 22.67], [0.06, 0.05, 24.75], [1.71, 7.43, 24.15], [5.55, 5.08, 24.25], [1.8, 2.82, 24.28], [1.94, 9.26, 24.36], [5.53, 6.92, 24.17], [1.78, 4.67, 24.31], [0.08, 2.19, 24.33], [4.54, 1.66, 45.11], [5.44, 10.08, 45.25], [5.44, 10.08, 43.21], [4.54, 1.66, 42.89], [4.53, 1.66, 40.98], [5.48, 10.09, 39.98], [3.63, 10.09, 38.99], [3.61, 10.09, 37.07], [5.51, 10.09, 36.77], [3.61, 10.09, 34.77], [5.51, 10.09, 34.77], [5.51, 10.09, 32.77], [3.61, 10.09, 32.47], [3.73, 10.05, 30.6], [5.5, 10.1, 29.59], [4.49, 1.84, 28.76], [4.51, 1.55, 26.91], [5.4, 10.06, 27.37], [4.54, 5.03, 45.11], [5.44, 3.34, 45.25], [5.44, 3.34, 43.21], [4.54, 5.03, 42.89], [4.53, 5.03, 40.98], [5.48, 3.35, 39.98], [3.63, 3.35, 38.99], [3.61, 3.35, 37.07], [5.51, 3.35, 36.77], [3.61, 3.35, 34.77], [5.51, 3.35, 34.77], [5.51, 3.35, 32.77], [3.61, 3.35, 32.47], [3.59, 3.44, 30.57], [5.48, 3.42, 29.57], [4.54, 4.98, 28.32], [4.59, 4.95, 26.27], [5.42, 3.02, 26.11], [1.74, 3.34, 45.11], [2.64, 1.66, 45.25], [2.64, 1.66, 43.21], [1.75, 3.34, 42.89], [1.73, 3.35, 40.98], [2.68, 1.66, 39.98], [0.83, 1.66, 38.99], [0.82, 1.66, 37.07], [2.72, 1.66, 36.77], [0.82, 1.66, 34.77], [2.72, 1.66, 34.77], [2.72, 1.66, 32.77], [0.82, 1.66, 32.47], [0.86, 1.7, 30.58], [2.7, 1.71, 29.69], [1.71, 3.38, 28.52], [1.76, 3.26, 26.6], [2.65, 1.58, 26.72], [4.54, 8.4, 45.11], [5.44, 6.71, 45.25], [5.44, 6.71, 43.21], [4.54, 8.4, 42.89], [4.53, 8.4, 40.98], [5.48, 6.72, 39.98], [3.63, 6.72, 38.99], [3.61, 6.72, 37.07], [5.51, 6.72, 36.77], [3.61, 6.72, 34.77], [5.51, 6.72, 34.77], [5.51, 6.72, 32.77], [3.61, 6.72, 32.47], [3.58, 6.63, 30.55], [5.45, 6.66, 29.48], [4.35, 8.11, 28.55], [4.5, 8.51, 26.68], [5.38, 6.89, 26.07], [1.74, 6.71, 45.11], [2.64, 5.03, 45.25], [2.64, 5.03, 43.21], [1.75, 6.71, 42.89], [1.73, 6.72, 40.98], [2.68, 5.03, 39.98], [0.83, 5.03, 38.99], [0.82, 5.03, 37.07], [2.72, 5.03, 36.77], [0.82, 5.03, 34.77], [2.72, 5.03, 34.77], [2.72, 5.03, 32.77], [0.82, 5.03, 32.47], [0.78, 5.06, 30.51], [2.67, 5.04, 29.45], [1.71, 6.75, 28.38], [1.79, 6.84, 26.42], [2.56, 5.01, 26.0], [1.74, 10.08, 45.11], [2.64, 8.4, 45.25], [2.64, 8.4, 43.21], [1.75, 10.08, 42.89], [1.73, 10.09, 40.98], [2.68, 8.4, 39.98], [0.83, 8.4, 38.99], [0.82, 8.4, 37.07], [2.72, 8.4, 36.77], [0.82, 8.4, 34.77], [2.72, 8.4, 34.77], [2.72, 8.4, 32.77], [0.82, 8.4, 32.47], [0.8, 8.35, 30.55], [2.67, 8.34, 29.65], [1.88, 10.07, 28.81], [1.64, 0.03, 26.98], [2.61, 8.72, 26.17]], "relaxed_positions_A": [[2.72, 4.99, 6.59], [4.48, 2.71, 7.17], [3.01, 0.13, 7.04], [4.41, 7.66, 7.08], [4.64, 4.47, 6.88], [2.86, 1.93, 6.96], [4.55, 9.41, 6.67], [2.78, 6.93, 6.95], [0.03, 10.06, 8.27], [1.87, 7.6, 8.41], [5.57, 5.1, 8.37], [1.83, 2.55, 8.41], [2.0, 9.51, 8.41], [0.0, 7.06, 8.42], [1.73, 4.41, 8.29], [0.01, 2.03, 8.46], [2.77, 5.04, 9.95], [4.69, 2.62, 10.06], [2.84, 0.04, 10.01], [4.64, 7.6, 10.04], [4.78, 4.52, 10.01], [2.82, 2.01, 10.02], [4.58, 9.48, 9.95], [2.78, 7.12, 10.03], [0.0, 10.11, 11.6], [1.91, 7.68, 11.6], [0.04, 5.11, 11.6], [1.86, 2.54, 11.6], [2.0, 9.58, 11.6], [0.04, 7.07, 11.6], [1.76, 4.41, 11.6], [0.0, 2.08, 11.6], [2.8, 5.05, 13.2], [4.7, 2.63, 13.2], [2.83, 0.05, 13.2], [4.66, 7.6, 13.2], [4.79, 4.53, 13.2], [2.84, 2.01, 13.2], [4.55, 9.47, 13.2], [2.8, 7.13, 13.2], [0.0, 10.11, 14.8], [1.91, 7.68, 14.8], [0.04, 5.11, 14.8], [1.86, 2.54, 14.8], [2.0, 9.58, 14.8], [0.04, 7.07, 14.8], [1.76, 4.41, 14.8], [0.0, 2.08, 14.8], [2.8, 5.05, 16.4], [4.7, 2.63, 16.4], [2.83, 0.05, 16.4], [4.66, 7.6, 16.4], [4.79, 4.53, 16.4], [2.84, 2.01, 16.4], [4.55, 9.47, 16.4], [2.8, 7.13, 16.4], [0.0, 10.11, 18.0], [1.91, 7.68, 18.0], [0.04, 5.11, 18.0], [1.86, 2.54, 18.0], [2.0, 9.58, 18.0], [0.04, 7.07, 18.0], [1.76, 4.41, 18.0], [0.0, 2.08, 18.0], [2.8, 5.04, 19.59], [4.71, 2.61, 19.6], [2.84, 0.06, 19.62], [4.66, 7.62, 19.59], [4.79, 4.52, 19.59], [2.84, 2.01, 19.61], [4.58, 9.49, 19.64], [2.8, 7.13, 19.58], [0.01, 10.07, 21.3], [1.9, 7.7, 21.14], [0.04, 5.11, 21.17], [1.85, 2.51, 21.2], [2.03, 9.6, 21.23], [0.03, 7.1, 21.18], [1.75, 4.38, 21.18], [5.59, 2.02, 21.19], [2.85, 5.06, 22.71], [4.71, 2.56, 22.79], [2.83, 10.1, 22.92], [4.61, 7.66, 22.78], [4.79, 4.43, 22.72], [2.83, 2.0, 22.89], [4.61, 9.54, 23.03], [2.81, 7.1, 22.68], [0.07, 0.04, 24.76], [1.71, 7.44, 24.16], [5.55, 5.07, 24.27], [1.8, 2.8, 24.29], [1.95, 9.27, 24.37], [5.54, 6.92, 24.18], [1.78, 4.65, 24.32], [0.09, 2.17, 24.34], [4.53, 1.65, 45.14], [5.43, 10.08, 45.28], [5.43, 10.08, 43.24], [4.53, 1.66, 42.92], [4.52, 1.66, 41.0], [5.47, 10.08, 40.01], [3.62, 10.09, 39.02], [3.6, 10.08, 37.1], [5.5, 10.08, 36.8], [3.6, 10.09, 34.8], [5.5, 10.09, 34.8], [5.5, 10.09, 32.8], [3.6, 10.09, 32.5], [3.73, 10.05, 30.62], [5.5, 10.11, 29.62], [4.48, 1.84, 28.77], [4.49, 1.55, 26.92], [5.39, 10.06, 27.37], [4.53, 5.02, 45.14], [5.43, 3.34, 45.28], [5.43, 3.34, 43.24], [4.53, 5.03, 42.92], [4.52, 5.03, 41.0], [5.47, 3.34, 40.01], [3.62, 3.34, 39.02], [3.6, 3.34, 37.1], [5.5, 3.34, 36.8], [3.6, 3.35, 34.8], [5.5, 3.35, 34.8], [5.5, 3.35, 32.8], [3.6, 3.35, 32.5], [3.59, 3.43, 30.6], [5.47, 3.41, 29.59], [4.52, 4.97, 28.31], [4.59, 4.94, 26.26], [5.41, 3.01, 26.12], [1.73, 3.34, 45.14], [2.63, 1.65, 45.28], [2.63, 1.66, 43.24], [1.74, 3.34, 42.92], [1.72, 3.34, 41.0], [2.67, 1.66, 40.01], [0.82, 1.66, 39.02], [0.81, 1.66, 37.1], [2.71, 1.66, 36.8], [0.81, 1.66, 34.8], [2.71, 1.66, 34.8], [2.71, 1.66, 32.8], [0.81, 1.66, 32.5], [0.86, 1.7, 30.61], [2.7, 1.7, 29.72], [1.7, 3.4, 28.54], [1.75, 3.26, 26.63], [2.64, 1.58, 26.74], [4.53, 8.4, 45.14], [5.43, 6.71, 45.28], [5.43, 6.71, 43.24], [4.53, 8.4, 42.92], [4.52, 8.4, 41.0], [5.47, 6.71, 40.01], [3.62, 6.71, 39.02], [3.6, 6.71, 37.1], [5.5, 6.71, 36.8], [3.6, 6.72, 34.8], [5.5, 6.72, 34.8], [5.5, 6.72, 32.8], [3.6, 6.72, 32.5], [3.56, 6.64, 30.57], [5.44, 6.66, 29.49], [4.33, 8.1, 28.55], [4.49, 8.51, 26.69], [5.38, 6.89, 26.07], [1.73, 6.71, 45.14], [2.63, 5.02, 45.28], [2.63, 5.03, 43.24], [1.74, 6.71, 42.92], [1.72, 6.71, 41.0], [2.67, 5.03, 40.01], [0.82, 5.03, 39.02], [0.81, 5.03, 37.1], [2.71, 5.03, 36.8], [0.81, 5.03, 34.8], [2.71, 5.03, 34.8], [2.71, 5.03, 32.8], [0.81, 5.03, 32.5], [0.77, 5.06, 30.54], [2.67, 5.04, 29.48], [1.7, 6.75, 28.38], [1.79, 6.85, 26.44], [2.55, 5.01, 26.02], [1.73, 10.08, 45.14], [2.63, 8.4, 45.28], [2.63, 8.4, 43.24], [1.74, 10.08, 42.92], [1.72, 10.08, 41.0], [2.67, 8.4, 40.01], [0.82, 8.4, 39.02], [0.81, 8.4, 37.1], [2.71, 8.4, 36.8], [0.81, 8.4, 34.8], [2.71, 8.4, 34.8], [2.71, 8.4, 32.8], [0.81, 8.4, 32.5], [0.79, 8.35, 30.57], [2.67, 8.34, 29.66], [1.86, 10.07, 28.83], [1.63, 0.04, 26.99], [2.6, 8.73, 26.18]], "largest_force_eV_per_A": 0.028}, "run_times": ["structure search with the learned potential PET-MAD and D3 (204 atoms): 750 s on 16 vCPUs (AMD EPYC).", "r²SCAN+rVV10 potentials and edges of a bulk crystal in our DFT code, 2 runs (8 to 18 atoms): 4 to 10 s each on 16 vCPUs (AMD EPYC).", "HSE06 band edges of a bulk crystal in our DFT code, 2 runs (8 to 18 atoms): 8 s each on 16 vCPUs (AMD EPYC).", "r²SCAN+rVV10 relaxation of a slab in our DFT code, 5 runs (96 to 204 atoms): 64 to 420 s each on 16 vCPUs (AMD EPYC).", "r²SCAN+rVV10 single point of a slab in our DFT code, 5 runs (96 to 204 atoms): 22 to 153 s each on 16 vCPUs (AMD EPYC)."]}